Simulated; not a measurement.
{"material": "Fm-3m PrH₂(111) on R-3c Al₂O₃(0001)", "family": "metals on semiconductors and insulators", "design": {"substrate": "Al2O3", "film": "PrH2", "fit": 1}, "method": "One abrupt interface between two stoichiometric slabs in vacuum, at 0 K, with the film strained to the substrate. Indices are on the axes of each space group's standard setting. Each crystal was relaxed beforehand in r²SCAN+rVV10 in VASP. The learned potential PET-MAD ranked its faces and endings, and with D3 chose the arrangement, and but for magnetic metals and some other magnets set the film's thinning and inner displacements and each slab's far face, which DFT holds as they are. r²SCAN+rVV10 in our DFT code (PAW, 480 eV, dipole correction) relaxed up to 6 Å on each side of the interface, and the same atoms of each slab alone, for up to three pairs of endings. The values are those of the pair with the highest work of separation less the cost of its two cuts, which is the potential's less what the bare slabs gain in DFT. Band edges are those of the unstrained bulk crystals in HSE06, plus any spin–orbit shift from r²SCAN in VASP, lined up by the atoms' potentials in each slab's middle, and followed to the interface along any field there.", "check_against_measurements": {"summary": "The barriers were compared with published measurements on 249 pairs, whatever face was measured and with a pair's two barriers related by its measured gap, and were 0.45 eV off for electrons and 0.53 for holes (root mean square), with the largest misses on wide gaps. Their differences between two substrates under one metal beat predicting none, though for electrons only narrowly without the gaps of over 5 eV, but those between two metals on one substrate didn't: they were 0.44 eV off against 0.38, though 70% of those measured at 0.2 eV or more had the right sign. The works were compared with those of 62 pairs, mostly from liquid drops on ceramics or glass and then raised by 28% (the median by which the solid metals' calculated surface energies exceed their liquids' measured surface tensions), and were 0.76 J/m² too high on average, most of all on nitrides, SiC and diamond, and their differences were worse than predicting none (1.04 against 0.54 J/m²). The dipole is unchecked. Where two metals' barriers were calculated to differ by 0.65 eV or more, the measured difference was typically a third of that, so a ranking of metals is the calculation's, and may not hold in real contacts. The 25 electron barriers that were calculated at 0.6 eV or less, with 1.5 eV or more for holes, were 0.5 eV too low on average. About a fifth of the library was added after this comparison: most of its magnets, ordered alloys and semimetals, every crystal of over 24 atoms, and those with Pr, Nd or a noble gas. Eleven electron barriers with those metals, seven of them Cr's, were then 0.77 eV off, or 0.43 without Cr on BN, which was 2.2 eV too low. Three more were stopped unfinished.", "properties": {"electron barrier": {"bar": "missed, with an error in a change of substrate of 0.63 eV, against a bar of 0.40 and 1.31 for predicting no change", "least_change_taken_as_resolved": "0.65 eV"}, "hole barrier": {"bar": "missed, with an error in a change of substrate of 0.80 eV, against a bar of 0.40 and 1.71 for predicting no change", "least_change_taken_as_resolved": "0.8 eV"}}, "failed": {"a barrier's change between two metals on one substrate": "an error of 0.44 eV, against a bar of 0.40 and 0.38 for predicting no change", "work of separation": "an error in a change of 1.04 J/m², against a bar of 0.45 and 0.54 for predicting no change"}}, "known_limit": "Against measurements of liquid metals on crystals with a gap, this method's works of separation did worse than predicting no change. They are those of ideal, clean faces, and can be many times the measured ones, above all on diamond, SiC and nitrides. Our DFT code often warns that a k-mesh, which is shifted off Γ, lacks the crystal's symmetry. For 107 bulk crystals with that warning, the HSE06 gaps were within 0.1 eV of VASP's. Its effect on the slabs is untested.", "warnings": ["The 4f electrons of Pr are held in the core, as for a trivalent atom, by pslibrary's PAW files with an added f projector that was set by agreement with VASP.", "Nothing tests how far the two crystals would react in time, or whether this interface could be grown. Other faces, endings or oxygen contents can give very different values."], "caution": "Some of these results are doubtful; see the notes after them.", "substrate": {"formula": "Al2O3", "space_group": "R-3c", "lattice_lengths_A": [4.749, 4.749, 12.952], "face": "(0001)", "cells_in_the_ending": 1, "outer_planes_before_relaxing": "Al, O₃ at 0.8 Å, Al at 1.7 Å, Al at 2.2 Å", "on_the_relaxed_bare_face": "each element's outermost atom lies at a depth of 0.0 Å for Al and 0.2 Å for O", "hse06_gap_eV": 8.2, "r2scan_rvv10_gap_without_spin_orbit_coupling_eV": 7.18, "spin_orbit_coupling_included": false, "bare_ionisation_energy_eV": 7.6, "bare_electron_affinity_eV": -0.6}, "film": {"formula": "PrH2", "space_group": "Fm-3m", "lattice_lengths_A": [5.542, 5.542, 5.542], "face": "(111)", "cells_in_the_ending": 1, "outer_planes_before_relaxing": "H, Pr at 0.8 Å, H at 1.6 Å", "on_the_relaxed_bare_face": "each element's outermost atom lies at a depth of 0.0 Å for H and 0.9 Å for Pr", "note": "The lattice lengths are the unstrained crystal's, and the bare levels the strained film's.", "bare_work_function_eV": 2.71}, "fit": "4 cells of PrH₂(111) on 3 of Al₂O₃(0001), with [1-10] along [10-10], in 58.6 Å² and 168 atoms; the film is strained by +5.0% and +5.0% in the plane and −1.4% along its normal", "values": {"electron_barrier_eV": 2.64, "hole_barrier_eV": 5.55, "work_of_separation_J_per_m2": 1.39, "shortest_distance_across_A": 1.67, "interface_dipole_eV": 0.66}, "standard_errors": {}, "definitions": {"electron_barrier_eV": "The substrate's conduction edge less the Fermi level.", "hole_barrier_eV": "The Fermi level less the substrate's valence edge.", "work_of_separation_J_per_m2": "The energy to part the interface into two relaxed slabs, with the film still strained.", "shortest_distance_across_A": "The shortest distance between an atom of the substrate and one of the film.", "interface_dipole_eV": "How far joining raises the film's levels against the substrate's, from where a common vacuum level puts them."}, "search": ["the learned potential PET-MAD, with D3's dispersion, relaxed 32 placings, and has a work of separation of 1.45 J/m² for this one", "Al₂O₃ ends, before relaxing and in one cell of its face, in Al, O₃ at 0.8 Å, Al at 1.7 Å, Al at 2.2 Å", "PrH₂ ends, before relaxing and in one cell of its face, in H, Pr at 0.8 Å, H at 1.6 Å", "the potential has no spin, and was given La in place of Pr"], "other_endings": [], "bonding": "shortest distance across 1.67 Å (H–Al, the film's atom first); contacts within 1.17 times their covalent radii and 0.7 Å of both atoms' shortest: H–Al 1.7 per nm² at 1.67 Å, Pr–O 10.2 per nm² at 2.87–2.92 Å, Pr–Al 6.8 per nm² at 3.09–3.16 Å", "structure": {"cell_A": [[0.0, 8.226, 0.0], [-7.124, -4.113, 0.0], [0.0, 0.0, 43.2]], "symbols": "Al O O O Al Al O O O Al Al O O O Al Al O O O Al Al O O O Al Al O O O Al Al O O O Al Al O O O Al Al O O O Al Al O O O Al Al O O O Al Al O O O Al Al O O O Al Al O O O Al Al O O O Al Al O O O Al Al O O O Al Al O O O Al Al O O O Al Al O O O Al Al O O O Al Al O O O Al Al O O O Al Al O O O Al H Pr H H Pr H H Pr H H Pr H H Pr H H Pr H H Pr H H Pr H H Pr H H Pr H H Pr H H Pr H H Pr H H Pr H H Pr H H Pr H", "substrate_atoms": 120, "positions_from_the_learned_potential_A": [[-4.75, 2.74, 7.37], [-3.95, 1.27, 7.56], [-3.87, 4.17, 7.56], [-1.68, 2.78, 7.56], [-2.37, 1.37, 8.44], [-7.12, 4.11, 8.71], [-3.11, 0.09, 9.71], [-0.9, 1.37, 9.71], [-3.11, 2.65, 9.71], [-4.75, 2.74, 10.58], [-2.37, 1.37, 11.04], [-4.02, 4.0, 11.88], [-6.2, 2.74, 11.88], [-4.02, 1.48, 11.88], [-2.37, 4.11, 12.72], [-4.75, 2.74, 13.21], [-3.1, 2.85, 14.04], [-5.67, 4.11, 14.04], [-0.73, 1.26, 14.04], [-2.37, 1.37, 14.88], [-4.75, 0.0, 15.36], [-1.65, 2.63, 16.2], [-3.83, 1.37, 16.2], [-1.65, 0.11, 16.2], [-4.75, 2.74, 17.04], [-2.37, 1.37, 17.52], [-5.48, 1.48, 18.36], [-3.29, 2.74, 18.36], [-5.48, 4.0, 18.36], [-2.39, 4.14, 19.2], [-4.75, 2.74, 19.69], [-4.03, 1.25, 20.54], [-3.82, 4.11, 20.54], [-1.53, 2.8, 20.6], [-2.39, 1.33, 21.6], [-4.73, -0.01, 21.84], [-3.18, 0.09, 22.75], [-0.83, 1.38, 22.68], [-3.09, 2.7, 22.67], [-4.75, 2.74, 23.11], [-7.12, -1.37, 7.37], [-6.32, -2.84, 7.56], [-6.25, 0.06, 7.56], [-4.05, -1.33, 7.56], [-4.75, 5.48, 8.44], [-2.37, 4.11, 8.71], [-5.49, 4.2, 9.71], [-3.27, 5.48, 9.71], [-5.49, -1.46, 9.71], [-7.12, -1.37, 10.58], [-4.75, -2.74, 11.04], [-6.4, -0.11, 11.88], [-1.45, 2.74, 11.88], [-6.4, -2.63, 11.88], [-4.75, -0.0, 12.72], [-7.12, -1.37, 13.21], [-5.48, -1.26, 14.04], [-0.92, 4.11, 14.04], [-3.1, 5.37, 14.04], [-4.75, 5.48, 14.88], [-7.12, 4.11, 15.36], [-4.02, -1.48, 16.2], [-6.2, -2.74, 16.2], [-4.02, 4.22, 16.2], [-0.0, 2.74, 17.04], [-4.75, 5.48, 17.52], [-0.73, 1.48, 18.36], [-5.67, -1.37, 18.36], [-0.73, 4.0, 18.36], [-4.72, 0.0, 19.2], [-0.0, 2.74, 19.5], [-6.41, -2.73, 20.6], [-6.31, -0.07, 20.6], [-4.02, -1.27, 20.55], [-4.7, 5.49, 21.6], [-0.02, 8.21, 21.84], [-5.54, 4.2, 22.67], [-3.24, 5.42, 22.75], [-5.53, -1.41, 22.68], [-7.12, -1.37, 21.92], [-2.37, -1.37, 7.37], [-1.57, 5.38, 7.56], [-1.5, 0.06, 7.56], [-6.43, 2.78, 7.56], [-7.12, 1.37, 8.44], [-4.75, -0.0, 8.71], [-0.74, 4.2, 9.71], [-5.65, 1.37, 9.71], [-0.74, 6.76, 9.71], [-2.37, 6.85, 10.58], [-0.0, 5.48, 11.04], [-1.65, -0.11, 11.88], [-3.83, -1.37, 11.88], [-1.65, 5.6, 11.88], [-0.0, 8.23, 12.72], [-2.37, 6.85, 13.21], [-0.73, 6.97, 14.04], [-3.29, -0.0, 14.04], [-5.48, 1.26, 14.04], [-0.0, 5.48, 14.88], [-2.37, 4.11, 15.36], [-6.4, 2.63, 16.2], [-1.45, 5.48, 16.2], [-6.4, 0.11, 16.2], [-2.37, 6.85, 17.04], [-7.12, 1.37, 17.52], [-3.1, 5.6, 18.36], [-0.92, 6.85, 18.36], [-3.1, -0.11, 18.36], [-0.01, 8.19, 19.2], [-2.37, -1.37, 19.7], [-1.63, 5.38, 20.55], [-1.47, 0.01, 20.55], [-6.4, 2.86, 20.54], [-0.03, 5.52, 21.6], [-2.37, 4.14, 21.84], [-0.76, 4.14, 22.68], [-5.62, 1.32, 22.67], [-0.71, 6.82, 22.75], [-2.38, -1.37, 23.37], [-2.38, 6.84, 35.83], [-0.0, 2.72, 34.99], [-1.2, 4.78, 34.34], [-0.01, 2.73, 32.65], [-1.2, 4.78, 31.85], [-2.38, 6.84, 31.05], [-1.18, 4.75, 29.38], [-2.38, 6.84, 28.72], [-0.01, 2.73, 27.62], [-2.39, 6.84, 26.37], [-3.52, 4.92, 25.51], [-1.21, 4.75, 25.32], [-2.38, 2.73, 35.83], [-0.0, 6.83, 34.99], [-1.2, 0.67, 34.34], [-0.01, 6.84, 32.65], [-1.2, 0.67, 31.85], [-2.38, 2.72, 31.05], [-1.18, 0.7, 29.38], [-2.38, 2.73, 28.61], [-0.01, 6.84, 27.89], [-2.36, 2.73, 26.11], [-3.48, 0.57, 25.52], [-1.17, 0.69, 25.31], [-5.94, 4.78, 35.83], [-3.56, 0.67, 34.99], [-4.76, 2.72, 34.34], [-3.57, 0.67, 32.65], [-4.76, 2.72, 31.85], [-5.94, 4.78, 31.05], [-4.76, 2.72, 29.37], [-5.95, 4.79, 28.61], [-3.57, 0.67, 27.89], [-5.96, -3.43, 26.11], [-0.15, 6.82, 25.51], [-4.75, 2.73, 24.78], [-5.94, 0.67, 35.83], [-3.56, 4.78, 34.99], [-4.76, -1.39, 34.34], [-3.57, 4.78, 32.65], [-4.76, -1.39, 31.85], [-5.94, 0.67, 31.05], [-4.8, -1.39, 29.38], [-5.94, 0.66, 28.61], [-3.57, 4.78, 27.89], [-5.95, 0.65, 26.11], [-0.01, 2.73, 25.08], [-4.79, -1.36, 25.31]], "relaxed_positions_A": [[-4.75, 2.74, 7.37], [-3.95, 1.27, 7.56], [-3.87, 4.17, 7.56], [-1.68, 2.78, 7.56], [-2.37, 1.37, 8.44], [-7.12, 4.11, 8.71], [-3.11, 0.09, 9.71], [-0.9, 1.37, 9.71], [-3.11, 2.65, 9.71], [-4.75, 2.74, 10.58], [-2.37, 1.37, 11.04], [-4.02, 4.0, 11.88], [-6.2, 2.74, 11.88], [-4.02, 1.48, 11.88], [-2.37, 4.11, 12.72], [-4.75, 2.74, 13.21], [-3.1, 2.85, 14.04], [-5.67, 4.11, 14.04], [-0.73, 1.26, 14.04], [-2.37, 1.37, 14.88], [-4.75, 0.0, 15.36], [-1.65, 2.63, 16.2], [-3.83, 1.37, 16.2], [-1.65, 0.11, 16.2], [-4.75, 2.74, 17.04], [-2.37, 1.37, 17.52], [-5.48, 1.48, 18.36], [-3.29, 2.74, 18.36], [-5.48, 4.0, 18.36], [-2.39, 4.14, 19.23], [-4.75, 2.74, 19.71], [-4.02, 1.25, 20.54], [-3.82, 4.12, 20.54], [-1.54, 2.81, 20.59], [-2.39, 1.33, 21.62], [-4.72, -0.01, 21.87], [-3.17, 0.08, 22.75], [-0.83, 1.38, 22.67], [-3.1, 2.7, 22.67], [-4.75, 2.74, 23.17], [-7.12, -1.37, 7.37], [-6.32, -2.84, 7.56], [-6.25, 0.06, 7.56], [-4.05, -1.33, 7.56], [-4.75, 5.48, 8.44], [-2.37, 4.11, 8.71], [-5.49, 4.2, 9.71], [-3.27, 5.48, 9.71], [-5.49, -1.46, 9.71], [-7.12, -1.37, 10.58], [-4.75, -2.74, 11.04], [-6.4, -0.11, 11.88], [-1.45, 2.74, 11.88], [-6.4, -2.63, 11.88], [-4.75, 0.0, 12.72], [-7.12, -1.37, 13.21], [-5.48, -1.26, 14.04], [-0.92, 4.11, 14.04], [-3.1, 5.37, 14.04], [-4.75, 5.48, 14.88], [-7.12, 4.11, 15.36], [-4.02, -1.48, 16.2], [-6.2, -2.74, 16.2], [-4.02, 4.22, 16.2], [0.0, 2.74, 17.04], [-4.75, 5.48, 17.52], [-0.73, 1.48, 18.36], [-5.67, -1.37, 18.36], [-0.73, 4.0, 18.36], [-4.72, 0.0, 19.23], [-0.0, 2.74, 19.51], [-6.41, -2.74, 20.59], [-6.3, -0.07, 20.59], [-4.02, -1.27, 20.55], [-4.7, 5.49, 21.62], [-0.02, 8.21, 21.87], [-5.54, 4.19, 22.67], [-3.23, 5.44, 22.75], [-5.53, -1.41, 22.66], [-7.12, -1.37, 21.94], [-2.37, -1.37, 7.37], [-1.57, 5.38, 7.56], [-1.5, 0.06, 7.56], [-6.43, 2.78, 7.56], [-7.12, 1.37, 8.44], [-4.75, -0.0, 8.71], [-0.74, 4.2, 9.71], [-5.65, 1.37, 9.71], [-0.74, 6.76, 9.71], [-2.37, 6.85, 10.58], [-0.0, 5.48, 11.04], [-1.65, -0.11, 11.88], [-3.83, -1.37, 11.88], [-1.65, 5.6, 11.88], [0.0, 8.23, 12.72], [-2.37, 6.85, 13.21], [-0.73, 6.97, 14.04], [-3.29, 0.0, 14.04], [-5.48, 1.26, 14.04], [0.0, 5.48, 14.88], [-2.37, 4.11, 15.36], [-6.4, 2.63, 16.2], [-1.45, 5.48, 16.2], [-6.4, 0.11, 16.2], [-2.37, 6.85, 17.04], [-7.12, 1.37, 17.52], [-3.1, 5.6, 18.36], [-0.92, 6.85, 18.36], [-3.1, -0.11, 18.36], [-0.01, 8.2, 19.23], [-2.37, -1.37, 19.72], [-1.63, 5.38, 20.55], [-1.47, 0.01, 20.55], [-6.41, 2.86, 20.54], [-0.02, 5.52, 21.61], [-2.38, 4.14, 21.87], [-0.76, 4.14, 22.66], [-5.61, 1.33, 22.67], [-0.72, 6.82, 22.75], [-2.37, -1.37, 23.4], [-2.39, 6.82, 35.75], [-0.02, 2.7, 34.91], [-1.21, 4.76, 34.25], [-0.02, 2.71, 32.57], [-1.21, 4.76, 31.77], [-2.4, 6.82, 30.96], [-1.19, 4.75, 29.35], [-2.39, 6.84, 28.68], [-0.01, 2.72, 27.63], [-2.38, 6.84, 26.41], [-3.51, 4.94, 25.57], [-1.23, 4.79, 25.15], [-2.39, 2.71, 35.75], [-0.02, 6.82, 34.91], [-1.21, 0.65, 34.25], [-0.02, 6.82, 32.57], [-1.21, 0.65, 31.77], [-2.4, 2.71, 30.96], [-1.19, 0.69, 29.35], [-2.38, 2.72, 28.57], [-0.03, 6.82, 27.91], [-2.37, 2.73, 26.07], [-3.46, 0.53, 25.58], [-1.19, 0.63, 25.14], [-5.96, 4.76, 35.75], [-3.58, 0.65, 34.91], [-4.77, 2.7, 34.25], [-3.58, 0.65, 32.57], [-4.77, 2.71, 31.77], [-5.96, 4.76, 30.96], [-4.76, 2.72, 29.33], [-5.96, 4.78, 28.57], [-3.57, 0.65, 27.91], [-5.96, -3.43, 26.07], [-0.18, 6.81, 25.58], [-4.75, 2.74, 24.84], [-5.96, 0.65, 35.75], [-3.58, 4.76, 34.91], [-4.77, -1.41, 34.25], [-3.58, 4.76, 32.57], [-4.77, -1.41, 31.77], [-5.96, 0.65, 30.96], [-4.79, -1.4, 29.35], [-5.95, 0.66, 28.58], [-3.58, 4.78, 27.9], [-5.95, 0.66, 26.08], [-0.02, 2.72, 25.1], [-4.74, -1.36, 25.15]], "largest_force_eV_per_A": 0.024}, "notes_on_the_results": {"warnings": ["The joined cell has rearranged, moving an atom of Al in Al₂O₃ by 1.6 Å, and another search could end elsewhere."]}, "run_times": ["structure search with the learned potential PET-MAD and D3 (168 atoms): 595 s on 16 vCPUs (AMD EPYC).", "r²SCAN+rVV10 potentials and edges of a bulk crystal in our DFT code (10 atoms): 8 s on 16 vCPUs (AMD EPYC).", "HSE06 band edges of a bulk crystal in our DFT code (10 atoms): 20 s on 16 vCPUs (Intel Xeon).", "r²SCAN+rVV10 relaxation of a slab in our DFT code, 3 runs (48 to 168 atoms): 56 to 285 s each on 16 vCPUs (AMD EPYC, Intel Xeon).", "r²SCAN+rVV10 single point of a slab in our DFT code, 3 runs (48 to 168 atoms): 32 to 239 s each on 16 vCPUs (AMD EPYC)."]}